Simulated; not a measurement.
{"formula": "Cs2KGdBr6", "space_group": "Fm-3m", "property": "Bader charges", "method": {"name": "r²SCAN+rVV10, with Bader's analysis of the density", "program": "our DFT code", "known_error": "In our tests on over 100 crystals, our DFT code's and VASP's mean charges of an element differed by 0.01 e in the median, and by about 0.3 e at most, in perchlorates, where our DFT code's match a calculation with all the electrons."}, "notes": ["A Bader charge is not an oxidation state: in a salt it's usually smaller, and in an alloy it also counts how the atoms share the space.", "Our own script averages the atoms' charges, and gives any maximum of the density on a bond between two like atoms of a non-metal or metalloid to those atoms.", "The remaining notes are on the crystal's structure and ground state.", "The gap of a halide in r²SCAN+rVV10 is typically 25 to 35% too narrow, by our tests.", "r²SCAN+rVV10 can choose the wrong magnetic order, or give one to a crystal that really has none."], "caution": "The crystal's structure or ground state is in some doubt; see the notes after the results.", "values": {"mean_charges_e": {"Cs": 0.89, "K": 0.82, "Gd": 2.0, "Br": -0.77}, "mean_basin_volumes_Å3": {"Cs": 44.9, "K": 19.1, "Gd": 16.5, "Br": 44.8}}, "structure": {"cell": {"a": 11.69}, "sites": [["Cs", "8c", 0.25, 0.25, 0.25], ["K", "4a", 0, 0, 0], ["Gd", "4b", 0.5, 0.5, 0.5], ["Br", "24e", 0.2612, 0, 0]], "relaxed_in": "r²SCAN+rVV10", "starting_structure": "a guess, made by putting other elements into another crystal's structure, and relaxing or resizing it with learned potentials"}, "ground_state": {"method": "r²SCAN+rVV10", "program": "our DFT code", "energy_above_hull_meV_per_atom": 26, "magnetic_order": "ferromagnetic", "kind_of_order_is_decided_in_this_method": false}, "repeats": [{"of": "Bader's analysis", "report": ["The program critic2 divided VASP's r²SCAN+rVV10 density of our DFT code's structure among the atoms by Bader's method.", "Bader charges, in e, as each element's mean: Cs +0.89, K +0.82, Gd +1.98 and Br −0.76."]}], "notes_on_the_results": {"notes": ["The remaining notes are on the crystal's structure and ground state.", "The magnetic order is undecided, since the lowest states are too close to rank with confidence. The spins lie 8.3 Å or more apart and hardly couple, so they would be paramagnetic at all but the lowest temperatures."]}, "run_times": {"this_property": ["Our DFT code, r²SCAN+rVV10 single point with Bader charges (10 atoms, 128 k-points, spin-polarised): 2.0 min on 4 vCPUs (Intel Xeon)."]}}